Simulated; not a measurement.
{"formula": "GdCrS3", "space_group": "Pnma", "property": "Bader charges", "method": {"name": "r²SCAN, with Bader's analysis of the density", "program": "our DFT code", "known_error": "In our tests on over 100 crystals, our DFT code's and VASP's mean charges of an element differed by 0.01 e in the median, and by about 0.3 e at most, in perchlorates, where our DFT code's match a calculation with all the electrons."}, "notes": ["Sites are numbered by element in the order of the structure's list, and are given only where an element's atoms differ by 0.05 e or more.", "A Bader charge is not an oxidation state: in a salt it's usually smaller, and in an alloy it also counts how the atoms share the space.", "Our own script averages the atoms' charges, and gives any maximum of the density on a bond between two like atoms of a non-metal or metalloid to those atoms.", "The remaining notes are on the crystal's structure and ground state.", "r²SCAN can choose the wrong magnetic order, or give one to a crystal that really has none."], "caution": "The crystal's structure or ground state is in some doubt; see the notes after the results.", "values": {"mean_charges_e": {"Gd": 1.94, "Cr": 1.39, "S": -1.11}, "charges_of_unlike_sites_e": {"S1": -1.18, "S2": -1.1, "S3": -1.05}, "mean_basin_volumes_Å3": {"Gd": 16.0, "Cr": 9.6, "S": 22.2}}, "structure": {"cell": {"a": 7.646, "b": 3.728, "c": 12.942}, "sites": [["Gd", "4c", 0.0906, 0.25, 0.1715], ["Cr", "4c", 0.3444, 0.25, 0.9495], ["S", "4c", 0.1932, 0.25, 0.7894], ["S", "4c", 0.3403, 0.25, 0.5069], ["S", "4c", 0.4844, 0.25, 0.1122]], "relaxed_in": "r²SCAN", "starting_structure": "a guess, made by putting other elements into another crystal's structure, and relaxing or resizing it with learned potentials"}, "ground_state": {"method": "r²SCAN", "program": "our DFT code", "energy_above_hull_meV_per_atom": 11, "magnetic_order": "antiferromagnetic", "kind_of_order_is_decided_in_this_method": false}, "notes_on_the_results": {"notes": ["The remaining notes are on the crystal's structure and ground state.", "The magnetic order is undecided, since the lowest states are too close to rank with confidence.", "Against the structure on which the magnetic orders were first compared, the lowest one's relaxation strains the crystal by up to 2.8% and shifts atoms by up to 0.11 Å.", "Without a U, the gap in r²SCAN of a compound with moments on an open d shell can be several times too narrow."]}, "run_times": {"this_property": ["Our DFT code, r²SCAN single point with Bader charges (20 atoms, 112 k-points, spin-polarised): 1.7 min on 16 vCPUs (Intel Xeon)."]}}